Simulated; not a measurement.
{"formula": "Fr3Sr2F7", "space_group": "I4/mmm", "property": "Bader charges", "method": {"name": "r²SCAN, with Bader's analysis of the density", "program": "our DFT code", "known_error": "In our tests on over 100 crystals, our DFT code's and VASP's mean charges of an element differed by 0.01 e in the median, and by about 0.3 e at most, in perchlorates, where our DFT code's match a calculation with all the electrons."}, "notes": ["A Bader charge is not an oxidation state: in a salt it's usually smaller, and in an alloy it also counts how the atoms share the space.", "Our own script averages the atoms' charges, and gives any maximum of the density on a bond between two like atoms of a non-metal or metalloid to those atoms.", "The values leave out spin–orbit coupling.", "The remaining notes are on the crystal's structure and ground state.", "Nearly all the compounds of Fr from which the hull is built are copies of like elements' compounds, so a missing competing phase is likelier than usual.", "The gap of a halide in r²SCAN is typically 25 to 35% too narrow, by our tests.", "With spin–orbit coupling a gap in r²SCAN is usually too narrow, so it needn't be nearer the real one than the gap without."], "values": {"mean_charges_e": {"Fr": 0.92, "Sr": 1.69, "F": -0.88}, "mean_basin_volumes_Å3": {"Fr": 40.9, "Sr": 16.4, "F": 17.9}}, "structure": {"cell": {"a": 4.774, "c": 24.821}, "sites": [["Fr", "2a", 0, 0, 0], ["Fr", "4e", 0, 0, 0.1873], ["Sr", "4e", 0, 0, 0.403], ["F", "2b", 0, 0, 0.5], ["F", "4e", 0, 0, 0.3066], ["F", "8g", 0, 0.5, 0.0959]], "relaxed_in": "r²SCAN", "starting_structure": "a guess, made by putting other elements into another crystal's structure, with its cell estimated from like compounds, by learned potentials and a fit to DFT's volumes"}, "ground_state": {"method": "r²SCAN", "program": "our DFT code", "energy_above_hull_meV_per_atom": 5, "magnetic_order": "none"}, "run_times": {"this_property": ["Our DFT code, r²SCAN single point with Bader charges (12 atoms, 128 k-points): 31 s on 4 vCPUs (Intel Xeon)."]}}